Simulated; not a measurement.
{"formula": "InMo4S8", "space_group": "F-43m", "property": "phonon spectrum", "method": {"name": "harmonic phonons by finite displacements in r²SCAN", "program": "Our DFT code for the forces and phonopy 4.13 for the interpolation, with our own scripts for the force constants and sums", "known_error": "In our tests of r²SCAN, 11 of 136 crystals with a measured structure had an imaginary mode, and in 7 crystals whose lowest mode was at 20i to 73i cm⁻¹, VASP's lay within 9 cm⁻¹ of it."}, "notes": ["The force constants are from frozen waves at 5 distinct wavevectors, on a superlattice that is at least 13 Å across.", "Its magnetic state has less symmetry than its space group, as has any distortion that comes with it, which can split modes, and where it makes two kinds of one named point, the softer is listed.", "The zone's boundary is listed only where a wave doubles the cell.", "The dispersion's lines are in the reciprocal axes of the conventional cell, and run from Γ up to the wave that doubles the primitive cell. A point with * is interpolated, which is least sure for the lowest branches, and can make a real mode imaginary. The moments make some equivalent directions unlike. Each line is only one of those, and its indices don't say which. Without the LO–TO splitting, its longitudinal modes may be too low at ζ = 0, and any interpolated point is less sure.", "A negative frequency is an imaginary one.", "The remaining notes are on the crystal's structure and ground state.", "r²SCAN can choose the wrong magnetic order, or give one to a crystal that really has none."], "caution": "Some of these results are doubtful; see the notes after them.", "structure": {"cell": {"a": 9.938}, "sites": [["In", "4a", 0, 0, 0], ["Mo", "16e", 0.3988, 0.3988, 0.3988], ["S", "16e", 0.1407, 0.1407, 0.1407], ["S", "16e", 0.6313, 0.6313, 0.6313]], "relaxed_in": "r²SCAN", "starting_structure": "a guess, made by putting other elements into a known structure and scaling its cell"}, "values": {"has_imaginary_modes": true, "most_imaginary_frequency_cm-1": -159, "most_imaginary_at": "X", "highest_frequency_cm-1": 470, "optical_frequencies_at_gamma_cm-1": [-137, 112, 115, 116, 117, 119, 119, 140, 207, 215, 226, 226, 230, 230, 262, 266, 272, 279, 281, 281, 304, 326, 328, 332, 342, 348, 352, 358, 368, 374, 376, 410, 441, 453, 460, 462], "frequencies_at_zone_boundary_cm-1": {"X": [-159, 88, 89, 95, 98, 115, 116, 135, 137, 139, 140, 173, 193, 234, 239, 241, 241, 247, 252, 265, 267, 283, 299, 301, 322, 329, 333, 342, 352, 354, 359, 367, 369, 376, 419, 429, 450, 457, 468], "L": [-145, 65, 70, 88, 95, 112, 123, 128, 138, 140, 146, 191, 194, 216, 228, 240, 248, 252, 255, 261, 269, 281, 300, 307, 324, 327, 329, 343, 347, 356, 361, 369, 371, 374, 418, 431, 448, 457, 470]}, "dispersion_cm-1": {"(ζ, 0, 0)": {"ζ = 0": [-137, 0, 0, 0, 112, 115, 116, 117, 119, 119, 140, 207, 215, 226, 226, 230, 230, 262, 266, 272, 279, 281, 281, 304, 326, 329, 332, 342, 348, 352, 358, 368, 373, 376, 410, 441, 453, 460, 462], "ζ = 1/2*": [-150, 53, 63, 86, 106, 106, 115, 118, 129, 132, 139, 195, 203, 229, 231, 236, 239, 256, 258, 268, 268, 283, 295, 302, 325, 328, 332, 342, 351, 353, 359, 369, 369, 376, 415, 434, 452, 459, 466], "ζ = 1": [-159, 88, 89, 95, 98, 115, 116, 135, 137, 139, 140, 173, 193, 234, 239, 241, 241, 247, 252, 265, 267, 283, 299, 301, 322, 329, 333, 342, 352, 354, 359, 367, 369, 376, 419, 429, 450, 457, 468]}, "(ζ, ζ, 0)": {"ζ = 0": [-137, 0, 0, 0, 112, 115, 116, 117, 119, 119, 140, 207, 215, 226, 226, 230, 230, 262, 266, 272, 279, 281, 281, 304, 326, 329, 332, 342, 348, 352, 358, 368, 373, 376, 410, 441, 453, 460, 462], "ζ = 1/3*": [-139, 44, 54, 84, 102, 109, 115, 119, 127, 134, 143, 198, 207, 218, 230, 237, 239, 255, 260, 266, 275, 281, 295, 303, 325, 327, 332, 343, 348, 353, 359, 368, 371, 376, 414, 434, 453, 458, 466], "ζ = 1/2*": [-137, 66, 77, 96, 104, 112, 115, 121, 130, 139, 145, 190, 205, 212, 233, 239, 240, 248, 258, 264, 275, 282, 299, 303, 323, 327, 332, 344, 348, 354, 360, 367, 371, 376, 417, 431, 452, 457, 467], "ζ = 1": [-126, 88, 91, 97, 102, 115, 132, 135, 137, 140, 143, 184, 196, 198, 230, 240, 244, 249, 256, 264, 278, 282, 300, 301, 320, 328, 333, 344, 350, 354, 361, 368, 371, 374, 419, 427, 454, 457, 464]}, "(ζ, ζ, ζ)": {"ζ = 0": [-137, 0, 0, 0, 112, 115, 116, 117, 119, 119, 140, 207, 215, 226, 226, 230, 230, 262, 266, 272, 279, 281, 281, 304, 326, 329, 332, 342, 348, 352, 358, 368, 373, 376, 410, 441, 453, 460, 462], "ζ = 1/4*": [-141, 42, 44, 80, 99, 107, 115, 120, 130, 130, 145, 198, 210, 218, 228, 233, 241, 259, 260, 266, 270, 281, 298, 302, 325, 328, 331, 343, 347, 354, 359, 370, 372, 375, 414, 436, 451, 459, 466], "ζ = 1/2": [-145, 65, 70, 88, 95, 112, 123, 128, 138, 140, 146, 191, 194, 216, 228, 240, 248, 252, 255, 261, 269, 281, 300, 307, 324, 327, 329, 343, 347, 356, 361, 369, 371, 374, 418, 431, 448, 457, 470]}}, "density_of_states": {"bin_width_cm-1": 25, "percent_of_modes": [0, 1, 2, 5, 9, 9, 0, 3, 4, 10, 7, 6, 6, 10, 12, 2, 3, 3, 7], "percent_imaginary": 2.6}, "mean_frequency_cm-1": null, "zero_point_energy_meV_per_atom": null, "vibrational_entropy_J_per_K_mol_atoms": null, "isochoric_heat_capacity_J_per_K_mol_atoms": null}, "ground_state": {"method": "r²SCAN", "program": "our DFT code", "energy_above_hull_meV_per_atom": 17, "magnetic_order": "ferromagnetic", "kind_of_order_is_decided_in_this_method": false}, "notes_on_the_results": {"notes": ["No Born charges could be had, so the LO–TO splitting is left out near Γ, and the top of each band of modes may be too low. So may the highest frequency, and any gap between the bands may be too wide or not be real.", "There are imaginary modes at 5 of the 5 wavevectors that were calculated. The lowest calculated mode is 159i cm⁻¹ at X. It has 65% of its kinetic energy on Mo and 35% on S. S moves furthest. So the crystal would distort at 0 K, unless zero-point motion prevents it. Heat can make such a structure stable, which harmonic phonons can't show.", "The sums over the modes don't count as values, since they need every mode to be real. With every imaginary mode, which is 2.6% of all, taken as a real one of the same size, the sums over the zone give a mean frequency of 262 cm⁻¹, a zero-point energy of 48.7 meV per atom, and at 298 K an entropy of 24.1 and a heat capacity of 21.5 J/(K·mol of atoms). The lowest gap in the spectrum runs from 150 to 173 cm⁻¹.", "The forces are those of its calculated ferromagnetic order at 0 K.", "The remaining notes are on the crystal's structure and ground state.", "The magnetic order is undecided, since the lowest states are too close to rank with confidence.", "A distortion to a lower symmetry strains the crystal by up to 1.0% and shifts atoms by up to 0.04 Å, which is averaged out in the structure that is given.", "In r²SCAN, a gap as narrow as this crystal's is often half the real one, or less."]}, "run_times": {"this_property": ["Our DFT code, r²SCAN single point, 106 runs (spin-polarised): from 23 s (13 atoms, 6×6×6 k-mesh) to 1.9 min (26 atoms, 108 k-points) on 16 vCPUs, summing to 2.0 h.", "Our DFT code, PBEsol+U single point, 8 runs (13 atoms, spin-polarised): from 8 s to 33 s (both of those: 3×3×3 k-mesh, light settings) on 4 vCPUs (AMD EPYC), summing to 2.2 min.", "Our DFT code, PBEsol+U single point (13 atoms, 7×7×7 k-mesh, spin-polarised): 27 s on 16 vCPUs (AMD EPYC).", "Our DFT code, PBEsol+U search for the lowest filling of the orbitals, 2 runs (13 atoms, spin-polarised, light settings): 9 s (2×2×2 k-mesh) and 1.9 min (16 k-points) on 4 vCPUs (AMD EPYC).", "Our DFT code, PBEsol+U relaxation (13 atoms, 48 k-points, spin-polarised, 10 steps): 88 s on 4 vCPUs (AMD EPYC).", "Our DFT code, PBEsol+U relaxation (13 atoms, 144 k-points, spin-polarised, 2 steps): 21 s on 16 vCPUs (AMD EPYC).", "Our DFT code, PBEsol+U single point with band energies, 5 runs (13 atoms, 7×7×7 k-mesh, spin-polarised): from 18 s (bands at 19 k-points) to 53 s (bands at 155 k-points) on 16 vCPUs (AMD EPYC), summing to 2.3 min.", "phonopy, phonon spectrum and thermal properties from given force constants (13 atoms): 2 s on 4 vCPUs (AMD EPYC).", "phonopy, phonon density of states from given force constants (13 atoms): 2 s on 4 vCPUs (AMD EPYC).", "phonopy, phonon dispersion from given force constants (13 atoms): 1 s on 4 vCPUs (AMD EPYC).", "Together these used 33 vCPU-hours."]}}